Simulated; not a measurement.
{"what": "One O atom of 5 eV hits a rearranged form of amorphous Si₃N₄ with NH₂ and NH, along the normal, as an ion from a plasma would", "aimed_at": "a point 0.1 Å from the highest Si atom", "series": "Other records change one of the energy, the projectile, the angle, the aim and the surface.", "method": "Born–Oppenheimer dynamics on r²SCAN forces from plane-wave PAW DFT in VASP, at a cutoff of 400 eV, with the PAW files Si_GW, N_GW_new, H_GW and O_GW_new, the Γ point, Gaussian smearing of 0.08 eV and no dipole correction. Our script moved the atoms by velocity Verlet, with a varying time step. The slab was relaxed in r²SCAN, to forces of 0.04 eV/Å, and starts at rest, with no thermal or zero-point motion. The O arrives as a neutral atom with 5 eV far from the surface, and stands for an ion that has been neutralised on its way in. It starts spin-polarised, and the total spin is free to change. A lower spin is tried as it nears an atom, and is taken once it's the lower state, with the difference going into the projectile's motion. The atoms at the slab's back are on weak springs, with friction and a mass of at least 16 daltons, so that they take up the shock as a deep solid would. Atoms over 6.1 Å to the side of the first contact have a weaker friction, which takes up what would have spread sideways, unless the projectile has touched them or they're off their sites. Spin-polarised states are tried as atoms come loose. They're also tried every 70 steps while a bond is broken. From 113 fs on, up to 32 more trials come every four steps while a recoil of B, C, N, O, S, Se, Mo or W that has been torn from its bonds has no moment, or has come back with a high spin (when a lower one is tried), and up to 20 of them every ten steps while a bond is broken and there's no spin. A torn recoil counts as loose. If a trial's state is lower, and the atom or group that gains the moment is loose, that gets the difference back as motion, having been pulled back by too high a state. Otherwise the difference is lost. Whatever comes clear of the slab is taken out of the cell, and its energy is corrected for the rest of its way by calculating it and the slab apart. The run ends 60 fs after the last atom had 1 eV or was on its way out, or at a limit of time or steps. It goes on for up to 510 fs after the hardest collision while a halogen, or a projectile heavier than He, is driven in and most of the energy is potential, since it may then rebound. If a bond has changed, an atom other than H is over 2 Å from its place, or the slab has gained or lost an atom, it's then relaxed with its back held, which is a sudden quench.", "surface": "The slab was cut from a glass that learned NEP potentials quenched from the melt, and that r²SCAN+rVV10 relaxed to zero stress. Its lower part is held, and the cut bonds there are capped with H. The learned PET-MAD-S 1.6 annealed both the glass and the slab's top, and r²SCAN+rVV10 then chose among several forms. This is one patch of 1.2 nm² of one glass, whose sites differ from each other and from other patches'. Its top has tetrahedra that share an edge, which may be unusually reactive. All that, and any count in its name, describes the surface as it was first made. A further search with nothing added, on learned potentials and then in DFT, found a rearranged form, which is the start here. Its energy against the first, in eV a cell, is -0.89 in r²SCAN+rVV10, -1.07 in RPBE and -0.80 in rev-vdW-DF2. Back bonds broken: 3 Si–N. New ones: 2 Si–N. It has 2 more NH and 1 fewer NH₂. Pairs of tetrahedra that share an edge, which may be unusually reactive: 6, against 5 at first. A real surface needn't have this form. For this impact it was repeated sideways, to 2 times the area. The cell is Si₆₂N₉₂H₅₆, over 233 Å², and 10.2 Å thick. Here only 54 atoms count as its back, and the rest are free.", "known_errors": "This is one trajectory, and no yield or mean. The first collision changes smoothly with the aim and the energy, but what leaves and what damage stays can change wholly with a shift of a few tenths of an Å, as a real surface's vibrations would bring. The surface is undamaged, where one under a plasma is soon disordered. The electrons stay in their ground state, so an ion's neutralisation energy and any heating of the electrons are left out. Along the part of its path that lies no more than 1 Å outside the slab, Lindhard and Scharff's formula puts the projectile's loss to them at 0.4 eV (7% of its energy), which is only a rough guide for so slow an atom, and ignores the slab's gap, which should lessen it. A real atom needs spin–orbit coupling to change its total spin, and so may well keep it through a collision in which this one loses it. The usual cells' sizes and frictions were tested with the learned potential NEP89 and a ZBL repulsion, on 780 impacts of Ar at 25 to 75 eV on 13 surfaces, against cells of about 800 to 1,500 atoms, which for the amorphous ones were wider but no deeper. The projectile's fate was the same in 97%, and the energy that it kept differed by a mean 0.4% of the impact's. Where either cell lost an atom off its top, both lost as many in about 70%. The counts of broken bonds differed by 28% of their mean. This sort of impact hasn't been checked against measurements.", "doubts": ["Some of these results are doubtful; see the notes after them."], "depths": "Depths count down from the host's top, which is the highest atom of its own elements in the slab at rest, outside any loose molecule, and are negative above that. Bonds are judged by distance.", "first_atoms_near_the_line_of_flight_in_r²SCAN": [{"atom": "H", "depth_Å": -0.73, "off_the_line_by_Å": 0.6, "bonded_to": "1 N", "its_shortest_bond_Å": 1.01, "Bader_charge_e": 0.49}, {"atom": "N", "depth_Å": 0.0, "off_the_line_by_Å": 0.66, "bonded_to": "1 Si and 2 H", "its_shortest_bond_Å": 1.01, "Bader_charge_e": -1.77}, {"atom": "H", "depth_Å": -0.02, "off_the_line_by_Å": 1.68, "bonded_to": "1 N", "its_shortest_bond_Å": 1.02, "Bader_charge_e": 0.53}, {"atom": "Si", "depth_Å": 1.51, "off_the_line_by_Å": 0.1, "bonded_to": "4 N", "its_shortest_bond_Å": 1.69, "Bader_charge_e": 3.07}], "the_hardest_collision": {"about": "The step with the greatest force on the projectile, before anything had left. Its potential energy counts from the slab at rest and the projectile far away, and is a single point in each method on r²SCAN's structures.", "fs": 202.1, "depth_Å": 0.27, "nearest_atom": "H", "distance_Å": 0.78, "r²SCAN_force_eV_per_Å": 20.1, "the_projectile's_kinetic_energy_eV": 0.05, "potential_energy_eV": {"r²SCAN": 2.07, "r²SCAN+rVV10": 1.98, "PBEsol": 1.63, "RPBE": 1.95}, "the_methods'_spread": "0.44 eV, which is 9% of the impact's energy"}, "afterwards": {"about": "The slab was relaxed in r²SCAN to forces of 0.05 eV/Å, which can leave a few tenths of an eV of strain. The lasting energy is that of this slab over the untouched slab's and the free projectile's. The other methods' are single points on r²SCAN's structures.", "lasting_energy_eV (negative is downhill)": {"r²SCAN": -2.31, "r²SCAN+rVV10": -2.4, "PBEsol": -2.35, "RPBE": -2.06}, "methods_on_its_sign": "they agree", "starting_places_with_no_like_atom_within_1_Å": "2 N and 5 H", "the_projectile's_place": "-1.18 -0.08 -0.41", "the_furthest_moves_of_over_1_Å": ["H from 0.58 -0.17 0.73 to -1.20 0.41 0.43", "H from -2.10 -1.49 -1.05 to -1.54 -2.94 -0.78", "H from 4.27 2.47 0.19 to 2.95 2.73 -0.06", "H from 1.14 1.23 0.02 to 2.17 0.50 -0.37", "N from -1.15 -1.44 -1.40 to -1.85 -2.53 -1.67", "N from 0.42 0.51 0.00 to 1.27 1.00 -0.32", "H from -2.31 -0.06 -2.60 to -2.87 -0.44 -1.84"]}, "starting_structure": {"about": "36 atoms at and beneath the first contact, relaxed in r²SCAN. All places are in Cartesian Å, with x and y from the aim, and z from the host's top. The line of flight crosses x = y = 0 at z = -1.51.", "cell": [[-10.136, 10.854, 0.0], [-11.321, -10.854, 0.0], [0.0, 0.0, 24.2]], "r²SCAN_gap_on_these_k-points_eV": 4.22, "atoms": ["H 0.58 -0.17 0.73", "H 4.27 2.47 0.19", "H 1.14 1.23 0.02", "N 0.42 0.51 0.00", "N 3.70 2.96 -0.50", "H 3.55 -1.72 -0.78", "H -2.10 -1.49 -1.05", "H 1.62 4.81 -1.13", "H 3.09 -3.88 -1.33", "H 0.36 3.77 -1.36", "N -1.15 -1.44 -1.40", "N 3.35 -1.00 -1.45", "Si -0.09 -0.03 -1.51", "N 0.96 4.46 -1.81", "H -1.00 2.10 -2.11", "H 0.01 -4.49 -2.41", "N -0.42 1.36 -2.50", "Si 4.49 -0.31 -2.51", "H -2.31 -0.06 -2.60", "N 0.77 -0.95 -2.66", "N -3.27 -0.33 -2.77", "Si -0.45 -2.13 -2.84", "Si 2.36 -1.18 -2.88", "N 0.24 -3.67 -2.98", "N -3.28 2.45 -3.13", "Si -4.21 1.06 -3.14", "N 2.73 2.57 -3.15", "N 2.74 -2.64 -3.67", "N 3.28 0.00 -3.70", "H -2.51 2.29 -3.80", "Si -0.05 1.66 -4.17", "N 0.32 3.39 -4.32", "N -1.26 -1.92 -4.34", "Si 2.73 1.42 -4.47", "N 1.21 0.83 -5.03", "N -1.38 1.14 -5.14"]}, "notes_on_the_results": {"doubts": ["The total energy rose by up to 0.20 eV (4% of the impact's energy).", "The run reached its limit of steps at 238 fs, while an atom was still fast or loose or might rebound, so more might yet have happened."]}, "run_times": ["r²SCAN relaxation in VASP (210 atoms): 3,428 s on 32 vCPUs (Intel Xeon).", "single points of a free atom or molecule in VASP, in several spin states (r²SCAN) (1 atoms): 85 s on 16 vCPUs (AMD EPYC).", "a leg of a r²SCAN trajectory in VASP, 12 runs (211 atoms): 5,693 to 9,995 s each on 32 vCPUs (AMD EPYC, Intel Xeon).", "single points in VASP (r²SCAN, r²SCAN+rVV10, PBEsol, RPBE), 3 runs (210 to 211 atoms): 425 to 1,229 s each on 32 vCPUs (AMD EPYC, Intel Xeon).", "single points of a free atom or molecule in VASP, in several spin states (r²SCAN, r²SCAN+rVV10, PBEsol, RPBE) (1 atoms): 234 s on 16 vCPUs (AMD EPYC).", "r²SCAN relaxation in VASP, after an impact, 2 runs (211 atoms): 2,736 to 10,360 s each on 32 vCPUs (AMD EPYC).", "r²SCAN single point in VASP, with Bader's charges by critic2 (210 atoms): 296 s on 32 vCPUs (AMD EPYC)."]}